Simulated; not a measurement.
{"formula": "Fr2AuCl4", "space_group": "P4/mmm", "property": "magnetic ground state among collinear orders", "method": {"name": "r²SCAN+rVV10", "program": "dft", "known_error": "On insulators without a U in our tests, it told rightly whether a magnet has a net moment or is an antiferromagnet in 124 of 135, missed measured ordered moments by 0.4 μB on average, and gave an order to 9 of 22 that really have none."}, "notes": ["The moments are spins alone, and a site's is that within a sphere whose radius is about 0.4 of its atom's shortest bond.", "The values with spin–orbit coupling rest on a further run, with no atom moved and the spins started along c. All the others leave it out.", "Nearly all the compounds of Fr from which the hull is built are copies of like elements' compounds, so a missing competing phase is likelier than usual.", "Without a U, the gap in r²SCAN+rVV10 of a compound with moments on an open d shell can be several times too narrow."], "caution": "Some of these results are doubtful; see the notes after them.", "structure": {"cell": {"a": 7.669, "c": 4.633}, "sites": [["Fr", "2e", 0, 0.5, 0.5], ["Au", "1a", 0, 0, 0], ["Cl", "4j", 0.225, 0.225, 0]], "relaxed_in": "r²SCAN+rVV10", "starting_structure": "a guess, made by putting other elements into another crystal's structure, with its cell estimated from like compounds, by learned potentials and a fit to DFT's volumes"}, "values": {"magnetic_order": "antiferromagnetic", "kind_of_order_is_decided_in_this_method": true, "net_moment_μB_per_formula_unit": 0.0, "site_moments_μB": {"Au": [0.43, -0.43], "Cl": [0.11, -0.11]}, "with_spin_orbit": {"sizes_of_spin_moments_μB": {"Au": 0.43}}, "without_it_on_the_same_k_points": {"sizes_of_spin_moments_μB": {"Au": 0.43}}, "list_of_orders": [{"order": "the ground state's order (spins opposed in all of the Au–Au pairs at 4.61 Å and all at 7.70 Å)", "energy_meV_per_magnetic_atom": -10.7}, {"order": "spins opposed in none of the Au–Au pairs at 4.61 Å and all at 7.70 Å", "energy_meV_per_magnetic_atom": -10.6}, {"order": "spins opposed in all of the Au–Au pairs at 4.61 Å and half at 7.70 Å", "energy_meV_per_magnetic_atom": -5.5}, {"order": "spins opposed in none of the Au–Au pairs at 4.61 Å and half at 7.70 Å", "energy_meV_per_magnetic_atom": -5.4}, {"order": "parallel spins", "energy_meV_per_magnetic_atom": 0}]}, "ground_state": {"method": "r²SCAN+rVV10", "program": "dft", "energy_above_hull_meV_per_atom": 83}, "notes_on_the_results": {"notes": ["By their coarse meshes of k-points, the list's energies can be several meV off.", "Spins are opposed in all of the Au–Au pairs at 4.63 Å. The spins form alternating (111) layers, 3.5 Å apart.", "This is the lowest state found from seven collinear starts. The list's distances and energies, per Au, are from rougher runs with fewer k-points, on the structure relaxed from parallel spins. With the two compared states relaxed and with the full k-points, this state lies 11.2 meV per Au below parallel spins. The list leaves out further states, from −0.1 up."]}}